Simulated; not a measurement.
{"series": "Ideal strengths of 1T-SnS2", "what_changes": "the load", "about": "These values are gathered from the members' own records, and the series may have further members that aren't given here. A pair of members is compared in the methods that have both. The methods disagree on it if two put it in opposite orders, each by more than any stated margin, and it's otherwise too close to tell if one is within that margin. Signs are counted likewise. A percentage is null where the mean size is within the margin. Agreement between methods doesn't show that they're right.", "quantities": [{"quantity": "the peak stress, in GPa", "methods_and_checks": [{"for": ["tension along [0 0 0 1]", "tension along [1 0 -1 0]", "tension along [2 -1 -1 0]"], "about": "The ideal strength is the first peak of the true stress against the engineering strain, along a path that keeps the cell's periodicity and the symmetry that the load leaves. It is an upper bound for a crystal with no defects, and real ones usually fail far below it. Each functional followed its own path in VASP 6.6.1 (a patched build), but any value of HSE06's is an estimate from a single point. On the cases calculated so far, the main method missed its check against published measurements, most of them taken from abstracts or at second hand: the limit in tension should be at least the strength of the best whiskers, nanowires and sheets, and was 2.4 times that at the median of 31 axes. But it was over 10% below in 5, mostly fcc metals along [1 1 0], whose measurements are themselves doubtful. Over all, the order was right in 84% of the pairs whose measurements differ by over 30%. "}, {"for": ["shear on (0 0 0 1) along [-1 1 0 0]", "shear on (0 0 0 1) along [1 -1 0 0]", "shear on (0 0 0 1) along [2 -1 -1 0]"], "about": "The ideal strength is the first peak of the true stress against the engineering strain, along a path that keeps the cell's periodicity and the symmetry that the load leaves. It is an upper bound for a crystal with no defects, and real ones usually fail far below it. Each functional followed its own path in VASP 6.6.1 (a patched build), but any value of HSE06's is an estimate from a single point. On the cases calculated so far, the main method missed its check against published measurements, most of them taken from abstracts or at second hand: a crystal's lowest limit in shear differed from the stress at an indenter's first pop-in by 38% (1.9 GPa) at the median of 22 crystals, and was the higher in 12, and the order was right in 83% of the pairs whose measurements differ by over 30%. "}], "members": [{"member": "tension along [0 0 0 1]", "r2SCAN+rVV10": 1.27}, {"member": "tension along [1 0 -1 0]", "note": "In r²SCAN+rVV10 the path becomes unstable at about 12.5% strain and 10.1 GPa, which is 94% of its highest stress, by a soft phonon at q = (0.667, -0.333, 0). Beyond that the crystal would leave this path. It may fail there, or turn into a less symmetric form that carries more, which wasn't followed.", "r2SCAN+rVV10": 10.7, "rev-vdW-DF2": 9.82, "optB88-vdW": 9.35, "HSE06": 10.4}, {"member": "tension along [2 -1 -1 0]", "note": "In r²SCAN+rVV10 the path becomes unstable at about 17.1% strain and 10.8 GPa, which is 88% of its highest stress, by a soft phonon at q = (0.5, 0, 0.5). Beyond that the crystal would leave this path. It may fail there, or turn into a less symmetric form that carries more, which wasn't followed.", "r2SCAN+rVV10": 12.2, "rev-vdW-DF2": 10.7, "optB88-vdW": 10.3, "HSE06": 12.1}, {"member": "shear on (0 0 0 1) along [-1 1 0 0]", "r2SCAN+rVV10": 0.94, "rev-vdW-DF2": 1.0}, {"member": "shear on (0 0 0 1) along [1 -1 0 0]", "r2SCAN+rVV10": 0.38}, {"member": "shear on (0 0 0 1) along [2 -1 -1 0]", "r2SCAN+rVV10": 0.44}]}, {"quantity": "the strain at the peak, in per cent", "methods_and_checks": [{"for": ["tension along [0 0 0 1]", "tension along [1 0 -1 0]", "tension along [2 -1 -1 0]"], "about": "The ideal strength is the first peak of the true stress against the engineering strain, along a path that keeps the cell's periodicity and the symmetry that the load leaves. It is an upper bound for a crystal with no defects, and real ones usually fail far below it. Each functional followed its own path in VASP 6.6.1 (a patched build), but any value of HSE06's is an estimate from a single point. On the cases calculated so far, the main method missed its check against published measurements, most of them taken from abstracts or at second hand: the limit in tension should be at least the strength of the best whiskers, nanowires and sheets, and was 2.4 times that at the median of 31 axes. But it was over 10% below in 5, mostly fcc metals along [1 1 0], whose measurements are themselves doubtful. Over all, the order was right in 84% of the pairs whose measurements differ by over 30%. "}, {"for": ["shear on (0 0 0 1) along [-1 1 0 0]", "shear on (0 0 0 1) along [1 -1 0 0]", "shear on (0 0 0 1) along [2 -1 -1 0]"], "about": "The ideal strength is the first peak of the true stress against the engineering strain, along a path that keeps the cell's periodicity and the symmetry that the load leaves. It is an upper bound for a crystal with no defects, and real ones usually fail far below it. Each functional followed its own path in VASP 6.6.1 (a patched build), but any value of HSE06's is an estimate from a single point. On the cases calculated so far, the main method missed its check against published measurements, most of them taken from abstracts or at second hand: a crystal's lowest limit in shear differed from the stress at an indenter's first pop-in by 38% (1.9 GPa) at the median of 22 crystals, and was the higher in 12, and the order was right in 83% of the pairs whose measurements differ by over 30%. "}], "members": [{"member": "tension along [0 0 0 1]", "r2SCAN+rVV10": 11.2, "rev-vdW-DF2": 12.5, "optB88-vdW": 13.4}, {"member": "tension along [1 0 -1 0]", "note": "In r²SCAN+rVV10 the path becomes unstable at about 12.5% strain and 10.1 GPa, which is 94% of its highest stress, by a soft phonon at q = (0.667, -0.333, 0). Beyond that the crystal would leave this path. It may fail there, or turn into a less symmetric form that carries more, which wasn't followed.", "r2SCAN+rVV10": 17.5, "rev-vdW-DF2": 17.5, "optB88-vdW": 17.5}, {"member": "tension along [2 -1 -1 0]", "note": "In r²SCAN+rVV10 the path becomes unstable at about 17.1% strain and 10.8 GPa, which is 88% of its highest stress, by a soft phonon at q = (0.5, 0, 0.5). Beyond that the crystal would leave this path. It may fail there, or turn into a less symmetric form that carries more, which wasn't followed.", "r2SCAN+rVV10": 30.0, "rev-vdW-DF2": 27.5, "optB88-vdW": 27.5}, {"member": "shear on (0 0 0 1) along [-1 1 0 0]", "r2SCAN+rVV10": 12.2, "rev-vdW-DF2": 12.2, "optB88-vdW": 12.2}, {"member": "shear on (0 0 0 1) along [1 -1 0 0]", "r2SCAN+rVV10": 8.0, "rev-vdW-DF2": 8.8, "optB88-vdW": 8.8}, {"member": "shear on (0 0 0 1) along [2 -1 -1 0]", "r2SCAN+rVV10": 7.8, "rev-vdW-DF2": 8.8, "optB88-vdW": 8.8}], "agreement": {"margin": 2.0, "all methods": {"on_each_member's_sign": {"agree": 6, "disagree": 0}, "on_each_pair's_order": {"agree": 13, "disagree": 0, "too_close_to_tell": 2}}, "rev-vdW-DF2 against r2SCAN+rVV10": {"on_each_member's_sign": {"agree": 6, "disagree": 0}, "on_each_pair's_order": {"agree": 13, "disagree": 0, "too_close_to_tell": 2}, "mean_difference": 0.1, "mean_absolute_difference_as_percent_of_the_mean_size": 6.5, "mean_absolute_difference_in_changes_between_members_as_percent_of_their_mean_size": 16.2}, "optB88-vdW against r2SCAN+rVV10": {"on_each_member's_sign": {"agree": 6, "disagree": 0}, "on_each_pair's_order": {"agree": 13, "disagree": 0, "too_close_to_tell": 2}, "mean_difference": 0.25, "mean_absolute_difference_as_percent_of_the_mean_size": 7.5, "mean_absolute_difference_in_changes_between_members_as_percent_of_their_mean_size": 19.4}}}]}